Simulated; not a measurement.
{"formula": "Fr2HF", "space_group": "I4_1/amd", "property": "band gap", "method": {"name": "HSE06, without phonons or spin–orbit coupling, but for the values that name the coupling", "program": "dft", "known_error": "In our tests on 150 semiconductors to which it gave 1 to 4 eV, HSE06 missed the measured gap by 0.3 eV on average, and was up to about 1 eV too narrow in ionic ones."}, "notes": ["The change that spin–orbit coupling makes to the gap is from HSE06 made self-consistent with it.", "Coordinates of k are in the reciprocal axes of the conventional cell.", "The remaining notes are on the crystal's structure and ground state.", "Nearly all the compounds of Fr from which the hull is built are copies of like elements' compounds, so a missing competing phase is likelier than usual."], "values": {"band_gap_eV": 3.57, "gap_type": "indirect, but nearly direct", "valence_top_at": "zone-boundary point k = (0.5, 0.5, 0.5)", "conduction_bottom_at": "zone-boundary point k = (0.5, 0.5, 0)", "least_direct_gap_eV": 3.59, "least_direct_gap_at": "zone-boundary point k = (0.5, 0.5, 0)", "band_gap_with_spin_orbit_eV": 3.53, "least_direct_gap_with_spin_orbit_eV": 3.55}, "structure": {"origin_choice": 2, "cell": {"a": 6.214, "c": 12.467}, "sites": [["Fr", "8e", 0, 0.25, 0.1325], ["H", "4a", 0, 0.75, 0.125], ["F", "4b", 0, 0.25, 0.375]], "relaxed_in": "r²SCAN+rVV10", "starting_structure": "a guess, made by putting other elements into another crystal's structure, with its cell estimated from like compounds, by learned potentials and a fit to DFT's volumes"}, "ground_state": {"method": "r²SCAN+rVV10", "program": "dft", "energy_above_hull_meV_per_atom": 3, "band_gap_eV": 2.9, "band_gap_with_spin_orbit_eV": 2.88, "magnetic_order": "none"}, "notes_on_the_results": {"notes": ["At their nearest, the two edges' k-points lie 0.25 Å⁻¹ apart."]}, "run_times": {"this_property": ["HSE06 single point with band energies, 2 runs (8 atoms): 10 s (16 k-points, bands at 1 k-point) and 24 s (75 k-points, bands at 4 k-points) on 16 vCPUs (Intel Xeon).", "HSE06+SOC single point with band energies (8 atoms, 16 k-points, bands at 1 k-point): 6.8 min on 32 vCPUs (Intel Xeon).", "Together these used 3.8 vCPU-hours."]}}